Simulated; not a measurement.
{"property": "local vibrational modes of a defect", "host": "wurtzite GaN", "formula": "GaN", "defect": "Zn on a site of Ga paired with an interstitial F", "symbol": "Zn_Ga–F_i", "charge": "-1", "space_group_of_the_host": "P6_3mc", "series": ["Local modes of an interstitial F paired with another defect, in wurtzite GaN", "Local modes of Zn_Ga–F_i in wurtzite GaN, by charge", "Local modes of Zn_Ga–F_i(-1) across hosts"], "method": "Every value is calculated by DFT, and not measured, in the plane-wave PAW program VASP 6.6.1, and is in the meta-GGA r²SCAN unless it's under another method's name. The cell has 72 sites, on the lattice of r²SCAN in our DFT code, with one mean-value k-point, a cutoff of 500 eV and the PAW files F_GW_new, Ga_d_GW, N_GW_new and Zn_GW. Its charge has a uniform background, and its forces no correction for that. Each run began with a rough one in PBEsol, from neutral atoms, whose mismatch in charge can set off a BRMIX warning there. The form and spin that it starts from were the lowest at this charge in HSE06, in a search of many sites, shapes and spins in our DFT code, on an earlier build, in which this charge is stable for some Fermi levels. That leaves out states whose carrier spreads into the host's bands. Such a search misses a lower form in about 4% of cases. r²SCAN relaxed that start, and moved the light atom (F#1) by ±0.02 Å along three axes. The other force constants began as the perfect supercell's in r²SCAN, with guessed springs for new bonds. Those that a local mode needs were then calculated, by further moves along it, until at least 95% of it lay along calculated moves. That analysis is by our own code. To compare methods, the screened hybrid HSE06 and the GGAs PBEsol and RPBE were each set to relax the defect in that cell, and to move it there along the highest of those modes, up to three (only the highest of a degenerate set), allowing for a small change in their shape. All keep that one lattice. Each method's own would change its values. There is no dispersion term, spin–orbit coupling, temperature or zero-point expansion of the lattice.", "lab_check": "For modes of heavier atoms, r²SCAN passed a check against 45 measured lines in semiconductors, with none in an oxide. It found no mode for one. Its harmonic values of the rest were 2.0% off on average and 9% at worst, and its changes between defects in one host were 8% off, with the right sign in 269 of the 270 that were over 3%. HSE06 was about 2% off, and PBEsol and RPBE 3 to 4% too low. Over both H and heavier atoms, 45 isotope shifts were 4.6% off. Most of the measured lines were read in abstracts, reviews and tables, and no mode in a gap of the host's bands was among them.", "known_error": "In 95 defects in oxides, nitrides and other crystals with wide gaps, a cell of about twice this size changed local modes by 0.5% on average and 2.6% at most, but for one that relaxed otherwise. A 2×2×2 k-mesh changed those of about 120 defects by 0.2% on average and 3% at most. Harder PAW files at 950 eV changed 115 defects' modes by 0.5% on average and 7% at most. Moving every atom changed three defects' by at most 0.2%. A mode near a band's edge can count as local in one cell and not in another, and one can be missed if it's weakly localised, above all in a gap, or if it lies mostly on a displaced neighbour. Under 1,000 cm⁻¹ HSE06's values, which come from its forces, are now and then rough. ", "definitions": "A local mode here lies outside the perfect crystal's phonon bands (over 1% above their top, or in a gap and 2.5% clear of them), and has at least 30% of its kinetic energy on the light atoms and their neighbours. The defect's other atoms may have modes of their own, which are given apart, and only where they were calculated and lie over 2% above the bands. The point group is that of the atoms within about 3 Å of the defect, to 0.05 Å. Modes that it makes degenerate are given as one, at their mean, since the cell's shape and its k-points can split them, and can lower the point group too. Wavenumbers are harmonic unless they're called anharmonic, and are for each element's commonest isotope. Whether a mode shows in infrared absorption or Raman scattering isn't calculated. A light atom's force constants and own wavenumbers are with every other atom held, along its three principal axes, and aren't lines of a spectrum. Its quartiles are those of the wavenumbers among which its kinetic energy along that axis is shared once all atoms move. Inside the host's bands these are rough, since they rest mostly on the perfect crystal's force constants, and are no sharp lines. A small v is a vacancy.", "notes": ["In the search this charge was stable over less than 0.15 eV of Fermi levels in HSE06, so it may not occur in equilibrium.", "In its shape's description a list of an atom's neighbours stops at twelve, so more can lie within its range of lengths."], "structure_in_r²SCAN": {"shape": "One Zn lies 0.40 Å from a 4-fold site of Ga, with 3 N at 1.94 to 2.01 Å and 1 F at 1.97 Å. One F lies between the sites, with 1 Zn at 1.97 Å, 5 Ga at 2.18 to 2.76 Å and 6 N at 2.20 to 2.70 Å. Those two atoms are 1.97 Å apart.", "point_group": "Cs", "atoms_Å": {"F#1": "0.000 0.000 0.000", "Zn#2": "1.271 -0.736 -1.310", "Ga#3": "-0.270 1.973 -0.892", "Ga#4": "-1.849 -0.746 -0.892", "N#5": "1.353 -0.779 1.550", "N#6": "-1.999 -0.763 1.095", "N#7": "-0.328 2.115 1.094", "Ga#8": "-0.375 -1.647 1.722", "Ga#9": "1.251 1.153 1.720", "N#10": "-0.415 -1.765 -1.690", "N#11": "1.330 1.241 -1.688", "N#12": "-1.904 1.106 -1.558"}, "largest_force_left_eV/Å": 0.006}, "electrons_in_r²SCAN": {"net_spin_μB": 1, "moments_in_the_atoms'_spheres_μB": {"F#1": 0.07, "N#5": 0.6}, "least_gap_within_one_spin_at_the_k_point_eV": 1.39, "energies_of_other_net_spins_above_it_unrelaxed_eV": {"3 μB": 3.45}}, "top_of_the_host's_phonon_bands_in_r²SCAN": "742 cm⁻¹, from the force constants of a perfect cell of 156 sites. Those lack the long-range field of the longest longitudinal optical waves, which may lie higher, or in a gap. Without that field a gap among the optical bands can also close, and a mode in it then isn't listed.", "local_modes": [{"r²SCAN_wavenumber_cm⁻¹": 773, "degeneracy": 1, "lies": "4% above the host's phonon bands, but so near them that the longest longitudinal optical waves, which the cell lacks, may reach it", "motion": "It's mostly a motion of other atoms, with under a tenth of its kinetic energy on F#1.", "shares_of_its_kinetic_energy": {"N#7": 0.41, "N#6": 0.4, "F#1": 0.04, "N#5": 0.04}, "moves_for_a_longest_of_1": {"F#1": "0.17 -0.10 -0.20", "N#5": "0.26 -0.15 0.01", "N#6": "-0.81 -0.47 0.32", "N#7": "-0.01 0.95 0.32", "N#10": "0.04 -0.02 -0.08", "N#11": "0.02 -0.02 -0.08", "N#12": "-0.05 0.04 -0.15"}, "changes_of_bonds_with_those_moves": {"F#1–Zn#2": -0.31, "F#1–N#5": 0.23, "F#1–N#6": 1.17, "F#1–N#7": 1.18, "F#1–N#10": -0.11, "F#1–N#11": -0.13, "F#1–N#12": 0.19}, "by_method_cm⁻¹": {"r²SCAN": 773, "HSE06": 772, "PBEsol": 746, "RPBE": 760}, "methods'_range_as_%_of_their_mean": 3.6}, {"r²SCAN_wavenumber_cm⁻¹": 757, "degeneracy": 1, "lies": "2% above the host's phonon bands, but so near them that the longest longitudinal optical waves, which the cell lacks, may reach it", "motion": "It's mostly a motion of other atoms, with under a tenth of its kinetic energy on F#1.", "shares_of_its_kinetic_energy": {"N#10": 0.32, "N#11": 0.17, "N#7": 0.12, "N#6": 0.1, "N#12": 0.02}, "moves_for_a_longest_of_1": {"F#1": "-0.06 -0.15 0.03", "N#5": "-0.12 0.03 -0.02", "N#6": "0.48 0.15 -0.21", "N#7": "0.00 0.57 0.21", "N#10": "-0.13 -0.43 0.89", "N#11": "0.41 0.30 0.53", "N#12": "-0.17 0.10 0.18"}, "changes_of_bonds_with_those_moves": {"F#1–Ga#3": 0.15, "F#1–N#5": -0.13, "F#1–N#6": -0.65, "F#1–N#7": 0.71, "F#1–Ga#8": -0.13, "F#1–N#10": -0.38, "F#1–N#11": 0.13}, "by_method_cm⁻¹": {"r²SCAN": 757, "HSE06": 761, "PBEsol": 731, "RPBE": 740}, "methods'_range_as_%_of_their_mean": 4.0}, {"r²SCAN_wavenumber_cm⁻¹": 755, "degeneracy": 1, "lies": "2% above the host's phonon bands, but so near them that the longest longitudinal optical waves, which the cell lacks, may reach it", "motion": "It's mostly a motion of other atoms, with under a tenth of its kinetic energy on F#1.", "shares_of_its_kinetic_energy": {"N#6": 0.27, "N#7": 0.2, "N#11": 0.18, "N#10": 0.07, "F#1": 0.03}, "moves_for_a_longest_of_1": {"F#1": "0.17 0.20 0.03", "N#5": "-0.19 0.14 -0.03", "N#6": "-0.83 -0.44 0.35", "N#7": "0.13 -0.80 -0.32", "N#10": "0.01 -0.42 0.27", "N#11": "0.17 0.23 0.77", "N#12": "-0.13 0.05 0.13"}, "changes_of_bonds_with_those_moves": {"F#1–Ga#3": -0.16, "F#1–Ga#4": 0.23, "F#1–N#5": -0.24, "F#1–N#6": 1.18, "F#1–N#7": -1.04, "F#1–Ga#8": 0.15, "F#1–Ga#9": -0.2, "F#1–N#10": 0.3, "F#1–N#11": -0.49}, "by_method_cm⁻¹": {"r²SCAN": 755, "HSE06": 753, "PBEsol": 729, "RPBE": 744}, "methods'_range_as_%_of_their_mean": 3.5}, {"r²SCAN_wavenumber_cm⁻¹": 521, "degeneracy": 1, "lies": "in the gap between the host's phonon bands, from 342 to 538 cm⁻¹", "motion": "It's mostly a motion of other atoms, with under a tenth of its kinetic energy on F#1.", "shares_of_its_kinetic_energy": {"N#11": 0.37, "N#10": 0.28, "Zn#2": 0.03, "Ga#3": 0.02}, "moves_for_a_longest_of_1": {"F#1": "-0.11 -0.14 0.03", "Zn#2": "-0.05 -0.13 0.00", "Ga#3": "0.06 -0.09 -0.01", "Ga#4": "-0.09 0.00 0.00", "N#6": "0.00 0.01 0.18", "N#7": "0.03 0.02 -0.14", "N#10": "0.81 0.23 0.17", "N#11": "-0.28 0.94 -0.18", "N#12": "0.06 0.12 0.01"}, "changes_of_bonds_with_those_moves": {"F#1–Ga#8": -0.15, "F#1–Ga#9": 0.11, "F#1–N#10": -0.51, "F#1–N#11": 0.6}}, {"r²SCAN_wavenumber_cm⁻¹": 435, "degeneracy": 1, "lies": "in the gap between the host's phonon bands, from 342 to 538 cm⁻¹", "shares_of_its_kinetic_energy": {"N#5": 0.6, "F#1": 0.27, "Ga#8": 0.02, "Ga#9": 0.02}, "moves_for_a_longest_of_1": {"F#1": "-0.34 0.19 -0.42", "N#5": "-0.16 0.09 0.98", "N#6": "0.04 -0.03 0.05", "N#7": "0.04 -0.02 0.05", "Ga#8": "0.06 0.02 -0.05", "Ga#9": "0.02 -0.07 -0.05", "N#10": "-0.01 -0.05 -0.03", "N#11": "0.04 0.03 -0.03", "N#12": "-0.05 0.04 -0.05"}, "changes_of_bonds_with_those_moves": {"F#1–Ga#3": -0.39, "F#1–Ga#4": -0.4, "F#1–N#5": 1.14, "F#1–Ga#8": 0.32, "F#1–Ga#9": 0.33, "F#1–N#10": -0.15, "F#1–N#11": -0.15, "F#1–N#12": -0.48}, "direction_of_F#1's_move": "43° from the c axis", "isotopes_in_r²SCAN": [{"change": "¹⁵N in place of ¹⁴N at N#5", "wavenumber_cm⁻¹": 426, "shift_cm⁻¹": -8.7}]}, {"r²SCAN_wavenumber_cm⁻¹": 406, "degeneracy": 1, "lies": "in the gap between the host's phonon bands, from 342 to 538 cm⁻¹", "motion": "It mainly stretches Zn#2–F#1.", "shares_of_its_kinetic_energy": {"F#1": 0.59, "N#10": 0.08, "N#11": 0.08, "Zn#2": 0.07}, "moves_for_a_longest_of_1": {"F#1": "-0.59 0.34 0.74", "Zn#2": "0.11 -0.06 -0.15", "Ga#3": "-0.02 0.06 -0.04", "Ga#4": "-0.06 -0.02 -0.04", "N#5": "0.03 -0.02 0.11", "N#6": "-0.13 -0.05 0.09", "N#7": "-0.02 0.14 0.09", "N#10": "0.36 0.18 0.17", "N#11": "0.02 -0.39 0.17"}, "changes_of_bonds_with_those_moves": {"F#1–Zn#2": 1.19, "F#1–N#6": -0.55, "F#1–N#7": -0.55, "F#1–Ga#8": -0.36, "F#1–Ga#9": -0.36, "F#1–N#10": 0.34, "F#1–N#11": 0.35}, "direction_of_F#1's_move": "43° from the c axis"}], "light_atoms_in_r²SCAN": [{"atom": "F#1", "neighbours_Å": {"Zn#2": 1.968, "Ga#3": 2.182, "Ga#4": 2.184, "N#5": 2.2, "N#6": 2.403, "N#7": 2.404, "Ga#8": 2.413, "Ga#9": 2.419, "N#10": 2.479, "N#11": 2.481, "N#12": 2.697}, "principal_axes": [{"axis": "-0.46 0.27 0.84", "force_constant_eV/Å²": 14.3, "own_wavenumber_cm⁻¹": 453, "quartiles_cm⁻¹": [410, 410, 430]}, {"axis": "-0.52 -0.85 -0.01", "force_constant_eV/Å²": 8.35, "own_wavenumber_cm⁻¹": 346, "quartiles_cm⁻¹": [290, 310, 310]}, {"axis": "0.72 -0.45 0.54", "force_constant_eV/Å²": 7.28, "own_wavenumber_cm⁻¹": 323, "quartiles_cm⁻¹": [190, 240, 430]}]}], "bonds_by_method_Å": {"F#1–Zn#2": {"r²SCAN": 1.968, "HSE06": 1.967, "PBEsol": 1.976, "RPBE": 1.99}}, "host_crystal": {"primitive_cell_Å": ["3.1839 0.0000 0.0000", "-1.5920 2.7574 0.0000", "0.0000 0.0000 5.1846"], "supercell_matrices": {"72 sites": [[-2, 1, 1], [2, -1, 1], [3, 3, 1]]}}, "run_times": ["r²SCAN relaxation, force constants and local modes, in VASP, in the small cell (73 atoms): 17,903 s on 16 vCPUs (AMD EPYC).", "HSE06 relaxation and displacements, in VASP, in the small cell (73 atoms): 6,656 s on 32 vCPUs (Intel Xeon).", "PBEsol relaxation and displacements, in VASP, in the small cell (73 atoms): 982 s on 16 vCPUs (AMD EPYC).", "RPBE relaxation and displacements, in VASP, in the small cell (73 atoms): 1,310 s on 16 vCPUs (AMD EPYC).", "r²SCAN single point at another spin, in VASP, in the small cell (73 atoms): 272 s on 16 vCPUs (AMD EPYC)."]}